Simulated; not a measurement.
{"what": "One Ar atom of 15 eV hits a monolayer of WS₂, along the normal, as an ion from a plasma would", "aimed_at": "a point 0.1 Å from the highest atom, which is S", "series": "Other records change one of the energy, the projectile, the angle, the aim and the surface.", "method": "Born–Oppenheimer dynamics on r²SCAN forces from plane-wave PAW DFT in VASP, at a cutoff of 400 eV, with the PAW files S_GW, W_sv_GW and Ar_GW, the Γ point, Gaussian smearing of 0.08 eV and no dipole correction. Our script moved the atoms by velocity Verlet, with a varying time step. The slab was relaxed in r²SCAN, to forces of 0.01 eV/Å, and starts at rest, with no thermal or zero-point motion. The Ar arrives as a neutral atom with 15 eV far from the surface, and stands for an ion that has been neutralised on its way in. Atoms over 7.1 Å to the side of the first contact have a weak friction, which takes up what would have spread sideways, unless the projectile has touched them or they're off their sites. Spin-polarised states are tried as atoms come loose. They're also tried every 70 steps while a bond is broken. If a trial's state is lower, and the atom or group that gains the moment is loose, that gets the difference back as motion, having been pulled back by too high a state. Otherwise the difference is lost. Whatever comes clear of the slab is taken out of the cell, and its energy is corrected for the rest of its way by calculating it and the slab apart. The run ends 60 fs after the last atom had 1 eV or was on its way out, or at a limit of time or steps. It goes on for up to 510 fs after the hardest collision while a halogen, or a projectile heavier than He, is driven in and most of the energy is potential, since it may then rebound. If a bond has changed, or the slab has gained or lost an atom, it's then relaxed with its back held, which is a sudden quench.", "surface": "The sheet has the bulk crystal's lattice, and hangs free. For this impact it was repeated sideways, to 2.25 times the area. The cell is W₃₆S₇₂, over 313 Å², and 3.1 Å thick.", "known_errors": "This is one trajectory, and no yield or mean. The first collision changes smoothly with the aim and the energy, but what leaves and what damage stays can change wholly with a shift of a few tenths of an Å, as a real surface's vibrations would bring. The surface is undamaged, where one under a plasma is soon disordered. The electrons stay in their ground state, so an ion's neutralisation energy and any heating of the electrons are left out. The usual cells' sizes and frictions were tested with the learned potential NEP89 and a ZBL repulsion, on 780 impacts of Ar at 25 to 75 eV on 13 surfaces, against cells of about 800 to 1,500 atoms, which for the amorphous ones were wider but no deeper. The projectile's fate was the same in 97%, and the energy that it kept differed by a mean 0.4% of the impact's. Where either cell lost an atom off its top, both lost as many in about 70%. The counts of broken bonds differed by 28% of their mean. The sheet has no substrate, which would stiffen it, and could catch or send back what passes through. This sort of impact hasn't been checked against measurements.", "depths": "Depths count down from the host's top, which is the highest atom of its own elements in the slab at rest, outside any loose molecule, and are negative above that. Bonds are judged by distance.", "first_atoms_near_the_line_of_flight_in_r²SCAN": [{"atom": "S", "depth_Å": 0.0, "off_the_line_by_Å": 0.1, "bonded_to": "3 W", "its_shortest_bond_Å": 2.41, "Bader_charge_e": -0.7}, {"atom": "W", "depth_Å": 1.56, "off_the_line_by_Å": 1.73, "bonded_to": "6 S", "its_shortest_bond_Å": 2.41, "Bader_charge_e": 1.41}, {"atom": "W", "depth_Å": 1.56, "off_the_line_by_Å": 1.87, "bonded_to": "6 S", "its_shortest_bond_Å": 2.41, "Bader_charge_e": 1.41}, {"atom": "W", "depth_Å": 1.56, "off_the_line_by_Å": 1.9, "bonded_to": "6 S", "its_shortest_bond_Å": 2.41, "Bader_charge_e": 1.41}], "outcome_in_r²SCAN": "The Ar is reflected, and keeps 4.63 eV (30.9% of its energy). Nothing else leaves within 406 fs. No bond is left broken or new.", "the_trajectory_in_r²SCAN": {"fs": 406, "steps": 119, "the_projectile's_greatest_depth_Å": -1.25, "its_closest_approaches_Å": {"S": 1.8, "W": 3.29}, "what_came_clear": [{"what": "Ar", "through": "the top", "clear_after_fs": 119, "kinetic_energy_far_away_eV": 4.63, "degrees_from_the_normal": 10, "turned_by_degrees": 170, "cost_of_the_rest_of_its_way_when_taken_out_eV": 0.02}], "greatest_kinetic_energy_of_one_of_the_slab's_atoms_eV": {"S": {"in_the_trajectory": 5.25, "from_a_head-on_collision_of_two_free_atoms": 14.82}, "W": {"in_the_trajectory": 1.64, "from_a_head-on_collision_of_two_free_atoms": 8.8}}, "where_the_energy_is_at_the_end_eV": {"the_motion_of_all_that_left": 4.63, "the_motion_of_all_that_stayed": 5.42, "potential_energy": 3.9, "taken_up_by_friction": 1.09, "lost_by_the_total's_error": -0.04}, "some_steps": {"columns": ["fs", "the projectile's depth, Å", "its kinetic energy, eV", "its nearest atom, Å", "the slab's kinetic energy, eV", "the potential energy, eV"], "rows": [[1.3, -3.74, 15.01, "S 3.74", 0.0, -0.01], [8.9, -3.09, 14.91, "S 3.09", 0.0, 0.1], [16.7, -2.44, 13.86, "S 2.46", 0.02, 1.11], [25.1, -1.8, 8.6, "S 1.91", 0.84, 5.58], [29.4, -1.56, 4.69, "S 1.80", 2.58, 7.77], [58.5, -1.34, 0.43, "S 2.49", 5.57, 8.99], [81.5, -1.92, 3.01, "S 2.44", 5.13, 6.89], [96.8, -2.57, 4.46, "S 2.97", 2.5, 8.08], [110.6, -3.22, 4.64, "S 3.74", 2.75, 7.66], [152.9, null, null, null, 4.36, 6.06], [405.7, null, null, null, 5.43, 3.9]]}}, "the_hardest_collision": {"about": "The step with the greatest force on the projectile, before anything had left. Its potential energy counts from the slab at rest and the projectile far away, and is a single point in each method on r²SCAN's structures.", "fs": 29.4, "depth_Å": -1.56, "nearest_atom": "S", "distance_Å": 1.8, "r²SCAN_force_eV_per_Å": 17.8, "the_projectile's_kinetic_energy_eV": 4.69, "potential_energy_eV": {"r²SCAN": 7.77, "r²SCAN+rVV10": 7.61, "PBEsol": 7.2, "RPBE": 8.08}, "the_methods'_spread": "0.88 eV, which is 6% of the impact's energy"}, "starting_structure": {"about": "36 atoms at and beneath the first contact, relaxed in r²SCAN. All places are in Cartesian Å, with x and y from the aim, and z from the host's top. The line of flight crosses x = y = 0 at z = 0.00.", "cell": [[-9.512, 16.475, 0.0], [-9.512, -16.475, 0.0], [0.0, 0.0, 17.1]], "r²SCAN_gap_on_these_k-points_eV": 2.03, "atoms": ["S -0.09 -0.03 0.00", "S 3.08 -0.03 0.00", "S 1.49 2.71 0.00", "S 1.49 -2.78 0.00", "S -1.68 2.71 0.00", "S -1.68 -2.78 0.00", "S -3.26 -0.03 0.00", "S 4.66 2.71 0.00", "S 4.66 -2.78 0.00", "S -0.09 5.46 0.00", "S -0.09 -5.53 0.00", "S -4.85 2.71 0.00", "S -4.85 -2.78 0.00", "S 6.25 -0.03 0.00", "S 3.08 5.46 0.00", "W 1.49 0.88 -1.56", "W -0.09 -1.86 -1.56", "W -1.68 0.88 -1.56", "W 3.08 -1.87 -1.56", "W -0.09 3.63 -1.56", "W -3.26 -1.86 -1.56", "W 4.66 0.88 -1.56", "W 3.08 3.63 -1.56", "W 1.49 -4.61 -1.56", "W -3.26 3.63 -1.56", "W -1.68 -4.61 -1.56", "W -4.85 0.88 -1.56", "S -0.09 -0.03 -3.13", "S 3.08 -0.03 -3.13", "S 1.49 2.71 -3.13", "S 1.49 -2.78 -3.13", "S -1.68 2.71 -3.13", "S -1.68 -2.78 -3.13", "S -3.26 -0.03 -3.13", "S 4.66 2.71 -3.13", "S 4.66 -2.78 -3.13"]}, "run_times": ["r²SCAN relaxation in VASP (108 atoms): 1,420 s on 32 vCPUs (Intel Xeon).", "single points of a free atom or molecule in VASP, in several spin states (r²SCAN) (1 atoms): 32 s on 16 vCPUs (AMD EPYC).", "a leg of a r²SCAN trajectory in VASP (109 atoms): 6,487 s on 32 vCPUs (AMD EPYC).", "single points in VASP (r²SCAN, r²SCAN+rVV10, PBEsol, RPBE), 2 runs (108 to 109 atoms): 475 to 535 s each on 32 vCPUs (Intel Xeon).", "single points of a free atom or molecule in VASP, in several spin states (r²SCAN, r²SCAN+rVV10, PBEsol, RPBE) (1 atoms): 54 s on 16 vCPUs (AMD EPYC).", "r²SCAN single point in VASP, with Bader's charges by critic2 (108 atoms): 315 s on 32 vCPUs (AMD EPYC)."]}